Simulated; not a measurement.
{"formula": "Li2MnS2", "space_group": "Ibam", "property": "orbital make-up of the electronic states", "method": {"name": "r²SCAN, with Löwdin's projections of the states", "program": "our DFT code", "known_error": "In our tests on 61 crystals, our DFT code and VASP agreed within 0.05 eV on a centre and 1 point on a share nine times in ten, but another choice of orbitals often changes a share by 10 to 60% of itself, and typically moves a centre by 0.1 eV, or by 0.3 for an early metal's d and 0.7 for a metal's p."}, "notes": ["Our DFT code projects the states on free atoms' orbitals, made orthogonal by Löwdin's method, and our own script averages over energy, so counts and shares are approximate.", "A shell's centre is the mean energy of the middle 80% of its filled states, over all its element's atoms, and its marks are the means around their 10% and 90% points. Its count includes its share of the bonds, so a formally empty shell has one too.", "Energies are from the valence-band top, and states are counted down to −12 eV, or −17 for S 3p. A shell may have gaps between its marks, so its centre is a mean and needn't be a level. Weight in a distant band can pull a mark far out, and the centre too.", "The shares of the highest filled and the lowest empty state are means over any states that are degenerate with them. Those within 0.3 eV can differ, since a flatter band nearby can outweigh that state.", "The rest of the states lies in shells that aren't named, such as most elements' outer s, or in no orbital, as between the atoms. Most metals' empty p shells aren't projected on, so their neighbours' counts and shares take in part of that weight.", "The remaining notes are on the crystal's structure and ground state.", "r²SCAN can choose the wrong magnetic order, or give one to a crystal that really has none."], "caution": "The crystal's structure or ground state is in some doubt; see the notes after the results.", "structure": {"cell": {"a": 6.287, "b": 9.575, "c": 5.787}, "sites": [["Li", "8j", 0.1264, 0.3627, 0], ["Mn", "4a", 0, 0, 0.25], ["S", "8j", 0.2398, 0.1189, 0]], "relaxed_in": "r²SCAN", "starting_structure": "a guess, made by putting other elements into another crystal's structure, and relaxing or resizing it with learned potentials"}, "values": {"filled_shells": {"Mn 3d": {"electrons_per_atom": 5.4, "centre_eV": -2.43, "lower_mark_eV": -4.0, "upper_mark_eV": -0.6}, "S 3p": {"electrons_per_atom": 5.2, "centre_eV": -2.65, "lower_mark_eV": -4.2, "upper_mark_eV": -0.7}}, "shares_within_0.3_eV_of_the_valence_band_top_percent": {"S 3p": 58, "Mn 3d": 37, "the rest": 5}, "shares_within_0.3_eV_of_the_conduction_band_bottom_percent": {"Mn 3d": 71, "S 3p": 8, "the rest": 21}, "shares_of_the_highest_filled_state_percent": {"S 3p": 67, "Mn 3d": 29, "the rest": 4}, "shares_of_the_lowest_empty_state_percent": {"Mn 3d": 74, "S 3p": 4, "the rest": 22}}, "ground_state": {"method": "r²SCAN", "program": "our DFT code", "energy_above_hull_meV_per_atom": 65, "magnetic_order": "antiferromagnetic"}, "notes_on_the_results": {"notes": ["The remaining notes are on the crystal's structure and ground state.", "Without a U, the gap in r²SCAN of a compound with moments on an open d shell can be several times too narrow."]}, "run_times": {"this_property": ["Our DFT code, r²SCAN single point with density of states (10 atoms, 6×6×6 k-mesh, 12×12×12 k-mesh for the density of states, spin-polarised): 50 s on 16 vCPUs (Intel Xeon)."]}}